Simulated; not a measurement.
{"series": "Pairs of a vacancy of C with a defect on a site of C in diamond, at the charge -1", "what_changes": "the partner", "about": "These values are gathered from the members' own records, and the series may have further members that aren't given here. A pair of members is compared in the methods that have both. The methods disagree on it if two put it in opposite orders, each by more than any stated margin, and it's otherwise too close to tell if one is within that margin. Signs are counted likewise. A percentage is null where the mean size is within the margin. Agreement between methods doesn't show that they're right.", "quantities": [{"quantity": "the relaxation volume with the Fermi level tied to the valence band's edge, in Å³", "methods_and_checks": ["Plane-wave PAW DFT, from supercells' stresses, with each method on its own lattice. Against measurements, and as a share of their mean size, HSE06 missed the volumes of 12 dopants in Si, Ge, GaAs and diamond by 20% on average, the pressure shifts of 16 levels in Si, Ge, GaAs and InP by 19%, and the traceless dipoles of 6 defects in Si and diamond by 26%, with every clear sign right. Most of those levels' shifts are largely the band's own. No other host was checked, and so no oxide or nitride."], "members": [{"member": "Al on a site of C", "HSE06": 4.8, "DD-r²SCAN": 4.9, "r²SCAN": 4.8}, {"member": "As on a site of C", "HSE06": 4.9, "DD-r²SCAN": 4.9, "r²SCAN": 5.1}, {"member": "B on a site of C", "HSE06": 1.2, "DD-r²SCAN": 1.2, "r²SCAN": 1.2}, {"member": "Be on a site of C", "HSE06": 0.8, "DD-r²SCAN": 1.0, "r²SCAN": 0.8, "HSEsol": 0.6}, {"member": "Ge on a site of C", "HSE06": 5.4, "DD-r²SCAN": 5.3, "r²SCAN": 5.4}, {"member": "Mg on a site of C", "HSE06": 6.2, "DD-r²SCAN": 6.2, "r²SCAN": 6.2}, {"member": "N on a site of C", "HSE06": -0.1, "DD-r²SCAN": -0.1, "r²SCAN": 0.0, "HSEsol": -0.2}, {"member": "O on a site of C", "HSE06": 2.3, "DD-r²SCAN": 2.3, "r²SCAN": 2.3}, {"member": "S on a site of C", "HSE06": 2.7, "DD-r²SCAN": 2.8, "r²SCAN": 3.0}, {"member": "Si on a site of C", "HSE06": 3.0, "DD-r²SCAN": 3.0, "r²SCAN": 3.1}, {"member": "Sn on a site of C", "HSE06": 10.7, "DD-r²SCAN": 10.8, "r²SCAN": 11.0}, {"member": "a vacancy of C", "HSE06": -0.2, "DD-r²SCAN": 0.1, "r²SCAN": -0.3}], "agreement": {"margin": 0.7, "all methods": {"on_each_member's_sign": {"agree": 9, "disagree": 0, "too_close_to_tell": 3}, "on_each_pair's_order": {"agree": 58, "disagree": 0, "too_close_to_tell": 8}}, "DD-r²SCAN against HSE06": {"on_each_member's_sign": {"agree": 10, "disagree": 0, "too_close_to_tell": 2}, "on_each_pair's_order": {"agree": 58, "disagree": 0, "too_close_to_tell": 8}, "mean_difference": 0.0583, "mean_absolute_difference_as_percent_of_the_mean_size": 2.1, "mean_absolute_difference_in_changes_between_members_as_percent_of_their_mean_size": 3.3}, "r²SCAN against HSE06": {"on_each_member's_sign": {"agree": 10, "disagree": 0, "too_close_to_tell": 2}, "on_each_pair's_order": {"agree": 58, "disagree": 0, "too_close_to_tell": 8}, "mean_difference": 0.075, "mean_absolute_difference_as_percent_of_the_mean_size": 2.6, "mean_absolute_difference_in_changes_between_members_as_percent_of_their_mean_size": 4.0}, "HSEsol against HSE06": {"on_each_member's_sign": {"agree": 0, "disagree": 0, "too_close_to_tell": 2}, "on_each_pair's_order": {"agree": 1, "disagree": 0}, "mean_difference": -0.15, "mean_absolute_difference_as_percent_of_the_mean_size": null, "mean_absolute_difference_in_changes_between_members_as_percent_of_their_mean_size": 11.1}}}]}